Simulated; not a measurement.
{"material": "P-4m2 AlInP₂(001) [zincblende (100)] on P4₂/nmc HfO₂(001)", "family": "junctions of semiconductors and insulators", "design": {"substrate": "HfO2 P4_2/nmc", "film": "AlInP2", "fit": 1}, "method": "One abrupt interface between two stoichiometric slabs in vacuum, at 0 K, with the film strained to the substrate. Indices are on the axes of each space group's standard setting. Each crystal was relaxed beforehand in r²SCAN+rVV10 in VASP. The learned potential PET-MAD ranked its faces and endings, and with D3 chose the arrangement, and but for magnetic metals and some other magnets set the film's thinning and inner displacements and each slab's far face, which DFT holds as they are. r²SCAN+rVV10 in our DFT code (PAW, 480 eV, dipole correction) relaxed up to 6 Å on each side of the interface, and the same atoms of each slab alone, for up to three pairs of endings. The values are those of the pair with the highest work of separation less the cost of its two cuts, which is the potential's less what the bare slabs gain in DFT. Band edges are those of the unstrained bulk crystals in HSE06, plus any spin–orbit shift from r²SCAN in VASP, lined up by the atoms' potentials in each slab's middle, and followed to the interface along any field there.", "check_against_measurements": {"summary": "The valence offsets were compared with published measurements on 103 pairs, whatever face was measured, and the conduction offsets on 40, many of them derived from measured gaps. They were 0.91 and 0.93 eV off (root mean square). Half of the valence offsets were within 0.38 eV, but 19 missed by over 1 eV, and the worst by 3.9 eV. Sorted afterwards, those with a face that is said to be made neutral by a partly filled plane, or with a warning of a field, did no better than predicting no change, and those with a gap of over 6 eV were about 1.2 eV off. The work and the dipole are unchecked. About a fifth of the library was added after this comparison: most of its magnets, ordered alloys and semimetals, every crystal of over 24 atoms, and those with Pr, Nd or a noble gas.", "properties": {"valence offset": {"bar": "missed, with a mean error in a change of 0.92 eV, against a bar of 0.35 and 1.76 for predicting no change", "least_change_taken_as_resolved": "0.95 eV"}, "conduction offset": {"bar": "missed, with a mean error in a change of 0.70 eV, against a bar of 0.35 and 1.42 for predicting no change", "least_change_taken_as_resolved": "0.95 eV"}}}, "warnings": ["Under this face, AlInP₂'s ordered cell has planes with unlike shares of In and Al, where a random alloy's are alike. So its bare levels and the values belong to this ordering and ending, and needn't be the alloy's.", "AlInP₂ is a small ordered cell, which stands for a crystal whose mixed atoms are usually disordered. Its gap and band edges may differ from a random one's by a few tenths of an eV.", "Nothing tests how far the two crystals would react in time, or whether this interface could be grown. Other faces, endings or oxygen contents can give very different values."], "caution": "Some of these results are doubtful; see the notes after them.", "substrate": {"formula": "HfO2", "space_group": "P4_2/nmc", "lattice_lengths_A": [3.564, 3.564, 5.152], "face": "(001)", "cells_in_the_ending": 1, "outer_planes_before_relaxing": "O, Hf at 1.0 Å, O at 2.1 Å, O at 2.6 Å", "on_the_relaxed_bare_face": "each element's outermost atom lies at a depth of 0.0 Å for O and 0.9 Å for Hf", "hse06_gap_eV": 6.3, "r2scan_rvv10_gap_without_spin_orbit_coupling_eV": 5.16, "spin_orbit_coupling_included": true, "bare_ionisation_energy_eV": 9.07, "bare_electron_affinity_eV": 2.77}, "film": {"formula": "AlInP2", "space_group": "P-4m2", "lattice_lengths_A": [4.0, 4.0, 5.688], "face": "(001)", "cells_in_the_ending": 2, "outer_planes_before_relaxing": "In, P₂ at 1.5 Å, Al₂ at 2.8 Å", "on_the_relaxed_bare_face": "each element's outermost atom lies at a depth of 0.0 Å for In, 0.3 Å for P and 1.7 Å for Al", "note": "The lattice lengths are the unstrained crystal's, and the bare levels the strained film's.", "hse06_gap_eV": 2.19, "r2scan_rvv10_gap_without_spin_orbit_coupling_eV": 1.84, "spin_orbit_coupling_included": true, "bare_ionisation_energy_eV": 5.22, "bare_electron_affinity_eV": 3.03}, "fit": "4 cells of AlInP₂(001) on 5 of HfO₂(001), with [010] along [120], in 63.5 Å² and 169 atoms; the film is strained by −0.4% and −0.4% in the plane and +0.4% along its normal", "values": {"valence_offset_eV": 3.9, "conduction_offset_eV": -0.22, "work_of_separation_J_per_m2": 0.5, "shortest_distance_across_A": 2.25, "interface_dipole_eV": 0.05, "alignment": "straddling (type I), with the lower conduction edge in AlInP₂ and the higher valence edge in AlInP₂"}, "standard_errors": {}, "definitions": {"valence_offset_eV": "The film's valence edge less the substrate's.", "conduction_offset_eV": "The film's conduction edge less the substrate's.", "work_of_separation_J_per_m2": "The energy to part the interface into two relaxed slabs, with the film still strained.", "shortest_distance_across_A": "The shortest distance between an atom of the substrate and one of the film.", "interface_dipole_eV": "How far joining raises the film's levels against the substrate's, from where a common vacuum level puts them."}, "search": ["the learned potential PET-MAD, with D3's dispersion, relaxed 32 placings, and has a work of separation of 0.57 J/m² for this one", "HfO₂ ends, before relaxing and in one cell of its face, in O, Hf at 1.0 Å, O at 2.1 Å, O at 2.6 Å", "AlInP₂(001) is made neutral by a partly filled outer plane, and ends, before relaxing and in 2 cells of its face, in In, P₂ at 1.5 Å, Al₂ at 2.8 Å", "AlInP₂'s indices are on its ordered cell's axes, and its (001) is the (100) face of its parent zincblende"], "other_endings": [], "bonding": "shortest distance across 2.25 Å (In–O, the film's atom first); contacts within 1.17 times their covalent radii and 0.7 Å of both atoms' shortest: In–O 3.1 per nm² at 2.25–2.30 Å, P–Hf 1.6 per nm² at 2.89 Å", "structure": {"cell_A": [[3.564, 7.128, 0.0], [-7.128, 3.564, 0.0], [0.0, 0.0, 53.76]], "symbols": "O Hf O O Hf O O Hf O O Hf O O Hf O O Hf O O Hf O O Hf O O Hf O O Hf O O Hf O O Hf O O Hf O O Hf O O Hf O O Hf O O Hf O O Hf O O Hf O O Hf O O Hf O O Hf O O Hf O O Hf O O Hf O O Hf O O Hf O O Hf O O Hf O O Hf O O Hf O O Hf O O Hf O O Hf O O Hf O In P P Al Al P P In In P P Al Al P P In In P P Al Al P P In In P P Al Al P P In In P P Al Al P P In In P P Al Al P P In In P P Al Al P P In In P P Al Al P P In", "substrate_atoms": 105, "positions_from_the_learned_potential_A": [[-1.81, 3.57, 6.68], [-1.8, 5.35, 7.63], [-3.59, 5.36, 8.56], [-1.8, 3.57, 9.29], [-3.59, 3.56, 10.27], [-3.57, 5.35, 11.27], [-1.78, 3.56, 11.86], [-1.78, 5.35, 12.88], [-3.56, 5.35, 13.92], [-1.78, 3.56, 14.41], [-3.56, 3.56, 15.45], [-3.56, 5.35, 16.49], [-1.78, 3.56, 16.99], [-1.78, 5.35, 18.03], [-3.57, 5.35, 19.07], [-1.78, 3.56, 19.6], [-3.55, 3.65, 20.63], [-3.14, 5.38, 21.58], [-1.61, 3.51, 22.32], [-1.55, 5.34, 23.11], [-3.05, 5.41, 24.34], [-1.81, 7.14, 6.68], [-1.8, 8.92, 7.63], [-3.59, 8.92, 8.56], [-1.8, 7.14, 9.29], [-3.59, 7.13, 10.27], [-3.57, 8.91, 11.27], [-1.78, 7.13, 11.86], [-1.78, 8.91, 12.88], [-3.56, 8.91, 13.92], [-1.78, 7.13, 14.41], [-3.56, 7.13, 15.45], [-3.56, 8.91, 16.49], [-1.78, 7.13, 16.99], [-1.78, 8.91, 18.03], [-3.57, 8.9, 19.07], [-1.77, 7.13, 19.63], [-3.53, 7.14, 20.64], [-3.45, 8.95, 21.66], [-1.51, 7.16, 22.29], [-1.5, 8.99, 23.12], [-3.32, 9.2, 24.2], [-5.37, 3.57, 6.68], [-5.37, 5.35, 7.63], [-0.02, 1.79, 8.56], [-5.37, 3.57, 9.29], [3.54, 7.13, 10.27], [-0.0, 1.78, 11.27], [-5.34, 3.56, 11.86], [-5.35, 5.35, 12.88], [0.0, 1.78, 13.92], [-5.35, 3.56, 14.41], [0.0, 0.0, 15.45], [0.0, 1.78, 16.49], [-5.35, 3.56, 16.99], [-5.35, 5.35, 18.03], [0.01, 1.8, 19.07], [-5.35, 3.58, 19.68], [-0.02, 0.05, 20.62], [0.01, 1.77, 21.63], [-5.03, 3.78, 22.48], [-5.0, 5.34, 23.73], [0.19, 1.79, 24.27], [1.76, 3.57, 6.68], [1.76, 5.35, 7.63], [-0.02, 5.36, 8.56], [1.76, 3.57, 9.29], [-0.02, 3.56, 10.27], [-0.0, 5.35, 11.27], [-5.34, 7.13, 11.86], [1.78, 5.35, 12.88], [-0.0, 5.35, 13.92], [1.78, 3.56, 14.41], [0.0, 3.56, 15.45], [-0.0, 5.35, 16.49], [1.78, 3.56, 16.99], [1.78, 5.35, 18.03], [0.0, 5.36, 19.07], [-5.33, 7.11, 19.73], [-0.04, 3.51, 20.61], [0.27, 5.29, 21.63], [-4.96, 7.0, 22.59], [2.0, 5.34, 23.21], [0.22, 5.13, 24.22], [1.76, 7.14, 6.68], [-1.8, 1.79, 7.63], [-0.02, 8.92, 8.56], [1.76, 7.14, 9.29], [-0.02, 7.13, 10.27], [-0.0, 8.91, 11.27], [1.78, 7.13, 11.86], [-1.78, 1.78, 12.88], [-3.56, 1.78, 13.92], [1.78, 7.13, 14.41], [0.0, 7.13, 15.45], [-3.56, 1.78, 16.49], [1.78, 7.13, 16.99], [-1.78, 1.78, 18.03], [0.0, 8.89, 19.05], [1.8, 7.14, 19.64], [0.0, 7.14, 20.61], [-3.56, 1.84, 21.55], [1.86, 7.16, 22.4], [-1.56, 1.8, 23.37], [-3.45, 1.78, 24.19], [1.05, 8.14, 47.08], [-1.04, 9.19, 46.76], [3.16, 7.1, 46.76], [1.95, 5.47, 45.4], [-1.61, 7.26, 45.4], [-3.4, 8.13, 44.07], [-5.17, 4.6, 44.07], [1.05, 8.15, 42.52], [-2.51, 9.93, 42.52], [-0.73, 9.04, 40.97], [2.84, 7.26, 40.97], [1.94, 5.47, 39.67], [-1.62, 7.26, 39.67], [-3.4, 8.15, 38.37], [-5.18, 4.58, 38.37], [1.05, 8.15, 36.81], [-2.51, 9.93, 36.81], [-0.73, 9.04, 35.26], [2.84, 7.26, 35.26], [1.94, 5.47, 33.96], [-1.62, 7.26, 33.96], [-3.4, 8.15, 32.66], [-5.18, 4.58, 32.66], [1.05, 8.17, 31.05], [-2.49, 9.94, 31.1], [-0.74, 9.12, 29.52], [2.9, 7.31, 29.57], [1.92, 5.49, 28.4], [-1.62, 7.25, 28.32], [-3.68, 7.7, 27.15], [-5.12, 4.69, 26.67], [-2.8, 9.74, 26.25], [-4.29, 6.35, 47.08], [0.74, 3.85, 46.76], [-2.19, 5.31, 46.76], [-3.4, 3.69, 45.4], [0.17, 1.91, 45.4], [-1.62, 2.78, 44.07], [0.18, 6.38, 44.07], [-4.29, 6.36, 42.52], [-0.73, 4.58, 42.52], [1.05, 3.69, 40.97], [-2.51, 5.47, 40.97], [-3.4, 3.69, 39.67], [0.16, 1.91, 39.67], [-1.62, 2.8, 38.37], [0.16, 6.36, 38.37], [-4.29, 6.36, 36.81], [-0.73, 4.58, 36.81], [1.05, 3.69, 35.26], [-2.51, 5.47, 35.26], [-3.4, 3.69, 33.96], [0.16, 1.91, 33.96], [-1.62, 2.8, 32.66], [0.16, 6.36, 32.66], [-4.29, 6.34, 31.06], [-0.75, 4.57, 31.1], [1.0, 3.64, 29.57], [-2.51, 5.4, 29.52], [-3.37, 3.68, 28.05], [0.16, 1.92, 28.1], [-1.66, 2.64, 26.71], [0.39, 6.8, 27.11], [-0.46, 4.72, 26.28]], "relaxed_positions_A": [[-1.81, 3.57, 6.68], [-1.8, 5.35, 7.63], [-3.59, 5.36, 8.56], [-1.8, 3.57, 9.29], [-3.59, 3.56, 10.27], [-3.57, 5.35, 11.27], [-1.78, 3.56, 11.86], [-1.78, 5.35, 12.88], [-3.56, 5.35, 13.92], [-1.78, 3.56, 14.41], [-3.56, 3.56, 15.45], [-3.56, 5.35, 16.49], [-1.78, 3.56, 16.99], [-1.78, 5.35, 18.03], [-3.57, 5.34, 19.05], [-1.78, 3.55, 19.59], [-3.55, 3.66, 20.64], [-3.08, 5.38, 21.54], [-1.6, 3.5, 22.32], [-1.5, 5.34, 23.11], [-3.0, 5.37, 24.32], [-1.81, 7.14, 6.68], [-1.8, 8.92, 7.63], [-3.59, 8.92, 8.56], [-1.8, 7.14, 9.29], [-3.59, 7.13, 10.27], [-3.57, 8.91, 11.27], [-1.78, 7.13, 11.86], [-1.78, 8.91, 12.88], [-3.56, 8.91, 13.92], [-1.78, 7.13, 14.41], [-3.56, 7.13, 15.45], [-3.56, 8.91, 16.49], [-1.78, 7.13, 16.99], [-1.78, 8.91, 18.03], [-3.57, 8.9, 19.04], [-1.76, 7.14, 19.61], [-3.52, 7.14, 20.67], [-3.43, 8.97, 21.62], [-1.5, 7.17, 22.29], [-1.51, 9.01, 23.12], [-3.32, 9.24, 24.16], [-5.37, 3.57, 6.68], [-5.37, 5.35, 7.63], [-0.02, 1.79, 8.56], [-5.37, 3.57, 9.29], [3.54, 7.13, 10.27], [-0.0, 1.78, 11.27], [-5.34, 3.56, 11.86], [-5.35, 5.35, 12.88], [0.0, 1.78, 13.92], [-5.35, 3.56, 14.41], [0.0, 0.0, 15.45], [0.0, 1.78, 16.49], [-5.35, 3.56, 16.99], [-5.35, 5.35, 18.03], [0.01, 1.8, 19.04], [-5.35, 3.59, 19.67], [-0.03, 0.06, 20.62], [0.03, 1.78, 21.6], [-4.98, 3.81, 22.49], [-4.97, 5.34, 23.79], [0.21, 1.78, 24.24], [1.76, 3.57, 6.68], [1.76, 5.35, 7.63], [-0.02, 5.36, 8.56], [1.76, 3.57, 9.29], [-0.02, 3.56, 10.27], [-0.0, 5.35, 11.27], [-5.34, 7.13, 11.86], [1.78, 5.35, 12.88], [0.0, 5.35, 13.92], [1.78, 3.56, 14.41], [0.0, 3.56, 15.45], [0.0, 5.35, 16.49], [1.78, 3.56, 16.99], [1.78, 5.35, 18.03], [0.0, 5.34, 19.04], [-5.32, 7.1, 19.72], [-0.04, 3.51, 20.61], [0.28, 5.29, 21.59], [-4.9, 7.0, 22.6], [2.02, 5.34, 23.22], [0.26, 5.1, 24.18], [1.76, 7.14, 6.68], [-1.8, 1.79, 7.63], [-0.02, 8.92, 8.56], [1.76, 7.14, 9.29], [-0.02, 7.13, 10.27], [-0.0, 8.91, 11.27], [1.78, 7.13, 11.86], [-1.78, 1.78, 12.88], [-3.56, 1.78, 13.92], [1.78, 7.13, 14.41], [0.0, 7.13, 15.45], [-3.56, 1.78, 16.49], [1.78, 7.13, 16.99], [-1.78, 1.78, 18.03], [0.0, 8.89, 19.02], [1.79, 7.14, 19.62], [0.0, 7.15, 20.63], [-3.57, 1.85, 21.53], [1.85, 7.18, 22.38], [-1.56, 1.81, 23.4], [-3.47, 1.79, 24.17], [1.04, 8.12, 47.01], [-1.06, 9.18, 46.7], [3.15, 7.08, 46.7], [1.94, 5.45, 45.34], [-1.63, 7.24, 45.33], [-3.42, 8.11, 44.01], [-5.18, 4.58, 44.01], [1.04, 8.13, 42.46], [-2.52, 9.91, 42.46], [-0.74, 9.02, 40.91], [2.82, 7.24, 40.91], [1.93, 5.46, 39.61], [-1.63, 7.24, 39.61], [-3.42, 8.13, 38.31], [-5.2, 4.57, 38.31], [1.04, 8.13, 36.75], [-2.52, 9.91, 36.75], [-0.74, 9.02, 35.2], [2.82, 7.24, 35.2], [1.93, 5.46, 33.9], [-1.63, 7.24, 33.9], [-3.42, 8.13, 32.6], [-5.2, 4.57, 32.6], [1.03, 8.16, 31.01], [-2.51, 9.93, 31.06], [-0.76, 9.1, 29.46], [2.88, 7.29, 29.49], [1.9, 5.47, 28.33], [-1.65, 7.24, 28.25], [-3.7, 7.69, 27.02], [-5.09, 4.72, 26.61], [-2.8, 9.77, 26.28], [-4.31, 6.34, 47.01], [0.72, 3.83, 46.7], [-2.2, 5.3, 46.7], [-3.41, 3.67, 45.34], [0.15, 1.9, 45.33], [-1.64, 2.77, 44.01], [0.16, 6.36, 44.01], [-4.31, 6.35, 42.46], [-0.74, 4.57, 42.46], [1.04, 3.68, 40.91], [-2.52, 5.46, 40.91], [-3.42, 3.68, 39.61], [0.15, 1.9, 39.61], [-1.63, 2.79, 38.31], [0.15, 6.35, 38.31], [-4.31, 6.35, 36.75], [-0.74, 4.57, 36.75], [1.04, 3.68, 35.2], [-2.52, 5.46, 35.2], [-3.42, 3.68, 33.9], [0.15, 1.9, 33.9], [-1.63, 2.79, 32.6], [0.15, 6.35, 32.6], [-4.3, 6.33, 31.02], [-0.76, 4.55, 31.06], [0.99, 3.63, 29.51], [-2.52, 5.39, 29.47], [-3.37, 3.65, 28.02], [0.15, 1.91, 28.06], [-1.69, 2.58, 26.62], [0.37, 6.8, 27.01], [-0.52, 4.69, 26.3]], "largest_force_eV_per_A": 0.062}, "notes_on_the_results": {"warnings": ["AlInP₂'s bare levels, and so the dipole, are those of its partly filled plane, and may be far from a real surface's. So may the line-up, where the crystals hardly bond."]}, "run_times": ["structure search with the learned potential PET-MAD and D3 (169 atoms): 477 s on 16 vCPUs (AMD EPYC).", "r²SCAN+rVV10 potentials and edges of a bulk crystal in our DFT code, 2 runs (4 to 6 atoms): 4 to 5 s each on 16 vCPUs (AMD EPYC).", "HSE06 band edges of a bulk crystal in our DFT code, 2 runs (4 to 6 atoms): 7 s each on 16 vCPUs (AMD EPYC).", "r²SCAN+rVV10 relaxation of a slab in our DFT code, 3 runs (64 to 169 atoms): 56 to 1,055 s each on 16 vCPUs (Intel Xeon).", "r²SCAN+rVV10 single point of a slab in our DFT code, 3 runs (64 to 169 atoms): 114 to 628 s each on 16 vCPUs (Intel Xeon)."]}